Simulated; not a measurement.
{"formula": "Fr2LiScF6", "space_group": "Fm-3m", "property": "effective masses", "method": {"name": "r²SCAN without spin–orbit coupling or phonons, as the bare bands' conductivity masses, averaged over each edge's carriers at 300 K", "program": "The DFT code and BoltzTraP2 26.3.1"}, "notes": ["The distance to the next band is the least at one k-point, among the states within 0.1 eV of the edge.", "Spin–orbit coupling on its heavy atoms can change the masses markedly.", "Coordinates of k are in the reciprocal axes of the conventional cell.", "The remaining notes are on the crystal's structure and ground state.", "Nearly all the compounds of Fr from which the hull is built are copies of like elements' compounds, so a missing competing phase is likelier than usual.", "The gap of a halide in r²SCAN is typically 25 to 35% too narrow, by our tests.", "With spin–orbit coupling a gap in r²SCAN is usually too narrow, so it needn't be nearer the real one than the gap without."], "caution": "Some of these results are doubtful; see the notes after them.", "values": {"electron_mass_mₑ": 24, "electron_density_of_states_mass_mₑ": 33, "effective_density_of_conduction_states_at_300_K_per_cm3": 4.7e+21, "conduction_bottom_at": "Γ", "distance_to_the_next_conduction_band_eV": 0.0, "hole_mass_mₑ": 4.2, "hole_density_of_states_mass_mₑ": 21, "effective_density_of_valence_states_at_300_K_per_cm3": 2.4e+21, "valence_top_at": "near k = (0.28, 0.28, 0)", "distance_to_the_next_valence_band_eV": 0.0}, "structure": {"cell": {"a": 8.818}, "sites": [["Fr", "8c", 0.25, 0.25, 0.25], ["Li", "4a", 0, 0, 0], ["Sc", "4b", 0.5, 0.5, 0.5], ["F", "24e", 0.2677, 0, 0]], "relaxed_in": "r²SCAN", "starting_structure": "a guess, made by putting other elements into another crystal's structure, with its cell estimated from like compounds, by learned potentials and a fit to DFT's volumes"}, "ground_state": {"method": "r²SCAN", "program": "dft", "energy_above_hull_meV_per_atom": 50, "magnetic_order": "none"}, "notes_on_the_results": {"notes": ["Three bands meet at the conduction bottom, to within 5 meV.", "The valence band comes within 0.02 eV of its top at Γ too."], "on_the_method": {"known_error": "We have no test on bands as narrow as its electrons' and holes', whose masses depend strongly on the functional, and whose real carriers often hop as small polarons."}}, "run_times": {"this_property": ["r²SCAN single point with band energies, 4 runs (10 atoms, 4×4×4 k-mesh): from 5 s (bands at 1 k-point) to 27 s (bands at 116 k-points) on 4 vCPUs (Intel Xeon), summing to 48 s.", "r²SCAN single point with band energies, 3 runs (10 atoms, 4×4×4 k-mesh): from 13 s (bands at 255 k-points) to 14 s (bands at 320 k-points) on 16 vCPUs (Intel Xeon), summing to 41 s.", "BoltzTraP2, band interpolation and Boltzmann transport (10 atoms, 12 bands, 369 irreducible k-points): 25 s on 4 vCPUs (AMD EPYC).", "Together these used 16 vCPU-minutes."]}}